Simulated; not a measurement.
{"material": "Cmcm ZrGe₂(010) on F-43m ZnSe(110)", "family": "metals on semiconductors and insulators", "design": {"substrate": "ZnSe", "film": "ZrGe2", "fit": 1}, "method": "One abrupt interface between two stoichiometric slabs in vacuum, at 0 K, with the film strained to the substrate. Indices are on the axes of each space group's standard setting. Each crystal was relaxed beforehand in r²SCAN+rVV10 in VASP. The learned potential PET-MAD ranked its faces and endings, and with D3 chose the arrangement, and but for magnetic metals and some other magnets set the film's thinning and inner displacements and each slab's far face, which DFT holds as they are. r²SCAN+rVV10 in our DFT code (PAW, 480 eV, dipole correction) relaxed up to 6 Å on each side of the interface, and the same atoms of each slab alone, for up to three pairs of endings. The values are those of the pair with the highest work of separation less the cost of its two cuts, which is the potential's less what the bare slabs gain in DFT. Band edges are those of the unstrained bulk crystals in HSE06, plus any spin–orbit shift from r²SCAN in VASP, lined up by the atoms' potentials in each slab's middle, and followed to the interface along any field there.", "check_against_measurements": {"summary": "The barriers were compared with published measurements on 249 pairs, whatever face was measured and with a pair's two barriers related by its measured gap, and were 0.45 eV off for electrons and 0.53 for holes (root mean square), with the largest misses on wide gaps. Their differences between two substrates under one metal beat predicting none, though for electrons only narrowly without the gaps of over 5 eV, but those between two metals on one substrate didn't: they were 0.44 eV off against 0.38, though 70% of those measured at 0.2 eV or more had the right sign. The works were compared with those of 62 pairs, mostly from liquid drops on ceramics or glass and then raised by 28% (the median by which the solid metals' calculated surface energies exceed their liquids' measured surface tensions), and were 0.76 J/m² too high on average, most of all on nitrides, SiC and diamond, and their differences were worse than predicting none (1.04 against 0.54 J/m²). The dipole is unchecked. Where two metals' barriers were calculated to differ by 0.65 eV or more, the measured difference was typically a third of that, so a ranking of metals is the calculation's, and may not hold in real contacts. The 25 electron barriers that were calculated at 0.6 eV or less, with 1.5 eV or more for holes, were 0.5 eV too low on average. About a fifth of the library was added after this comparison: most of its magnets, ordered alloys and semimetals, every crystal of over 24 atoms, and those with Pr, Nd or a noble gas. Eleven electron barriers with those metals, seven of them Cr's, were then 0.77 eV off, or 0.43 without Cr on BN, which was 2.2 eV too low. Three more were stopped unfinished.", "properties": {"electron barrier": {"bar": "missed, with an error in a change of substrate of 0.63 eV, against a bar of 0.40 and 1.31 for predicting no change", "least_change_taken_as_resolved": "0.65 eV"}, "hole barrier": {"bar": "missed, with an error in a change of substrate of 0.80 eV, against a bar of 0.40 and 1.71 for predicting no change", "least_change_taken_as_resolved": "0.8 eV"}}, "failed": {"a barrier's change between two metals on one substrate": "an error of 0.44 eV, against a bar of 0.40 and 0.38 for predicting no change", "work of separation": "an error in a change of 1.04 J/m², against a bar of 0.45 and 0.54 for predicting no change"}}, "known_limit": "Against measurements of liquid metals on crystals with a gap, this method's works of separation did worse than predicting no change. They are those of ideal, clean faces, and can be many times the measured ones, above all on diamond, SiC and nitrides. Our DFT code often warns that a k-mesh, which is shifted off Γ, lacks the crystal's symmetry. For 107 bulk crystals with that warning, the HSE06 gaps were within 0.1 eV of VASP's. Its effect on the slabs is untested.", "warnings": ["Nothing tests how far the two crystals would react in time, or whether this interface could be grown. Other faces, endings or oxygen contents can give very different values."], "substrate": {"formula": "ZnSe", "space_group": "F-43m", "lattice_lengths_A": [5.645, 5.645, 5.645], "face": "(110)", "cells_in_the_ending": 1, "outer_planes_before_relaxing": "ZnSe, ZnSe at 2.0 Å", "on_the_relaxed_bare_face": "each element's outermost atom lies at a depth of 0.0 Å for Se and 0.6 Å for Zn", "hse06_gap_eV": 2.34, "r2scan_rvv10_gap_without_spin_orbit_coupling_eV": 1.87, "spin_orbit_coupling_included": true, "bare_ionisation_energy_eV": 6.18, "bare_electron_affinity_eV": 3.84}, "film": {"formula": "ZrGe2", "space_group": "Cmcm", "lattice_lengths_A": [3.81, 15.131, 3.762], "face": "(010)", "cells_in_the_ending": 1, "outer_planes_before_relaxing": "Zr, Ge at 0.7 Å, Ge at 2.5 Å", "on_the_relaxed_bare_face": "each element's outermost atom lies at a depth of 0.0 Å for Ge and 0.1 Å for Zr", "note": "The lattice lengths are the unstrained crystal's, and the bare levels the strained film's.", "bare_work_function_eV": 3.62}, "fit": "3 cells of ZrGe₂(010) on 2 of ZnSe(110), with [100] along [1-10], in 45.1 Å² and 76 atoms; the film is strained by +4.8% and +0.0% in the plane and −1.7% along its normal", "values": {"electron_barrier_eV": 0.85, "hole_barrier_eV": 1.49, "work_of_separation_J_per_m2": 1.3, "shortest_distance_across_A": 2.69, "interface_dipole_eV": -1.06}, "standard_errors": {}, "definitions": {"electron_barrier_eV": "The substrate's conduction edge less the Fermi level.", "hole_barrier_eV": "The Fermi level less the substrate's valence edge.", "work_of_separation_J_per_m2": "The energy to part the interface into two relaxed slabs, with the film still strained.", "shortest_distance_across_A": "The shortest distance between an atom of the substrate and one of the film.", "interface_dipole_eV": "How far joining raises the film's levels against the substrate's, from where a common vacuum level puts them."}, "search": ["the learned potential PET-MAD, with D3's dispersion, relaxed 30 placings of 3 pairs of endings, and has a work of separation of 1.21 J/m² for this one", "ZnSe ends, before relaxing and in one cell of its face, in ZnSe, ZnSe at 2.0 Å", "ZrGe₂ ends, before relaxing and in one cell of its face, in Zr, Ge at 0.7 Å, Ge at 2.5 Å"], "other_endings": ["in the same DFT with ZrGe₂ ending in Ge₂, Zr at 2.2 Å, Ge at 2.9 Å, which ranks 0.50 J/m² behind: electron barrier 0.76 eV, hole barrier 1.58 eV, dipole +0.58 eV and work of separation 0.77 J/m², with a bare work function of 5.18 eV for ZrGe₂ and Ge–Zn nearest across (its joined cell's furthest atom, of Ge, moved 0.52 Å)", "in the same DFT with ZrGe₂ ending in Ge, Zr at 0.7 Å, Ge₂ at 2.9 Å, which ranks 0.50 J/m² behind: electron barrier 0.88 eV, hole barrier 1.46 eV, dipole −0.47 eV and work of separation 0.73 J/m², with a bare work function of 4.25 eV for ZrGe₂ and Ge–Zn nearest across (its joined cell's furthest atom, of Ge, moved 0.50 Å)"], "bonding": "shortest distance across 2.69 Å (Ge–Zn, the film's atom first); contacts within 1.17 times their covalent radii and 0.7 Å of both atoms' shortest: Ge–Zn 4.4 per nm² at 2.69–2.75 Å, Zr–Se 6.7 per nm² at 2.70–2.95 Å, Zr–Zn 8.9 per nm² at 3.00–3.11 Å", "structure": {"cell_A": [[3.991, 0.0, 0.0], [0.0, 11.289, 0.0], [0.0, 0.0, 46.08]], "symbols": "Zn Se Zn Se Zn Se Zn Se Zn Se Zn Se Zn Se Zn Se Zn Se Zn Se Zn Se Zn Se Zn Se Zn Se Zn Se Zn Se Zn Se Zn Se Zn Se Zn Se Ge Ge Zr Ge Ge Zr Ge Ge Zr Ge Ge Zr Ge Ge Zr Ge Ge Zr Ge Ge Zr Ge Ge Zr Ge Ge Zr Ge Ge Zr Ge Ge Zr Ge Ge Zr", "substrate_atoms": 40, "positions_from_the_learned_potential_A": [[1.99, 3.24, 7.19], [3.99, 4.36, 6.56], [0.0, 11.28, 8.63], [2.0, 1.41, 8.73], [2.0, 2.83, 10.73], [0.0, 4.25, 10.69], [0.0, 0.0, 12.7], [2.0, 1.41, 12.7], [2.0, 2.82, 14.7], [0.0, 4.23, 14.7], [0.0, 0.0, 16.69], [2.0, 1.41, 16.69], [2.0, 2.82, 18.69], [0.0, 4.23, 18.69], [0.0, 0.0, 20.67], [1.99, 1.41, 20.68], [2.0, 2.91, 22.6], [0.0, 4.31, 22.72], [0.01, 11.18, 24.69], [2.01, 1.3, 24.45], [1.99, 8.88, 7.19], [3.99, 10.0, 6.56], [0.0, 5.63, 8.63], [2.0, 7.05, 8.73], [2.0, 8.48, 10.73], [0.0, 9.9, 10.69], [0.0, 5.64, 12.7], [2.0, 7.06, 12.7], [2.0, 8.47, 14.7], [0.0, 9.88, 14.7], [0.0, 5.64, 16.69], [2.0, 7.06, 16.69], [2.0, 8.47, 18.69], [0.0, 9.88, 18.69], [3.99, 5.63, 20.67], [1.99, 7.02, 20.67], [1.99, 8.43, 22.6], [3.99, 9.8, 22.66], [3.98, 5.61, 24.82], [1.99, 7.24, 24.82], [3.98, 5.3, 39.52], [1.98, 7.17, 39.51], [3.97, 7.17, 37.24], [1.98, 5.29, 36.86], [1.98, 7.18, 34.98], [3.98, 5.3, 34.3], [1.98, 5.29, 32.14], [3.98, 7.18, 32.13], [1.98, 7.16, 29.98], [3.98, 5.14, 29.13], [3.98, 7.22, 27.66], [1.98, 5.41, 27.01], [3.98, 9.06, 39.52], [1.98, 10.94, 39.51], [3.97, 10.94, 37.24], [1.98, 9.06, 36.86], [1.98, 10.94, 34.98], [3.98, 9.06, 34.3], [1.98, 9.06, 32.14], [3.98, 10.94, 32.13], [1.98, 10.98, 29.98], [3.98, 9.13, 29.3], [3.98, 10.93, 27.33], [1.98, 9.0, 27.07], [3.98, 1.54, 39.52], [1.98, 3.41, 39.51], [3.97, 3.41, 37.24], [1.98, 1.53, 36.86], [1.98, 3.41, 34.98], [3.98, 1.53, 34.3], [1.98, 1.53, 32.14], [3.98, 3.41, 32.13], [1.98, 3.41, 30.03], [3.98, 1.61, 29.14], [3.98, 3.59, 26.82], [1.99, 1.67, 27.11]], "relaxed_positions_A": [[1.99, 3.24, 7.19], [3.99, 4.36, 6.56], [0.0, 11.28, 8.63], [2.0, 1.41, 8.73], [2.0, 2.83, 10.73], [0.0, 4.25, 10.69], [0.0, 0.0, 12.7], [2.0, 1.41, 12.7], [2.0, 2.82, 14.7], [0.0, 4.23, 14.7], [0.0, 0.0, 16.69], [2.0, 1.41, 16.69], [2.0, 2.82, 18.69], [0.0, 4.23, 18.69], [-0.0, 0.04, 20.67], [1.99, 1.45, 20.72], [1.99, 2.74, 22.83], [-0.0, 4.21, 22.85], [-0.0, 10.7, 24.81], [1.99, 1.01, 24.61], [1.99, 8.88, 7.19], [3.99, 10.0, 6.56], [0.0, 5.63, 8.63], [2.0, 7.05, 8.73], [2.0, 8.48, 10.73], [0.0, 9.9, 10.69], [0.0, 5.64, 12.7], [2.0, 7.06, 12.7], [2.0, 8.47, 14.7], [0.0, 9.88, 14.7], [0.0, 5.64, 16.69], [2.0, 7.06, 16.69], [2.0, 8.47, 18.69], [0.0, 9.88, 18.69], [3.99, 5.52, 20.76], [1.99, 6.91, 20.61], [1.99, 8.42, 22.46], [3.99, 9.77, 22.52], [3.99, 5.74, 24.8], [1.99, 7.36, 24.74], [3.99, 5.71, 39.55], [1.99, 7.59, 39.55], [3.98, 7.59, 37.28], [1.99, 5.7, 36.9], [1.99, 7.59, 35.01], [3.99, 5.71, 34.34], [1.99, 5.71, 32.18], [3.99, 7.59, 32.16], [1.99, 7.59, 29.98], [3.99, 5.58, 29.15], [3.99, 7.64, 27.58], [1.99, 5.77, 27.04], [3.99, 9.47, 39.55], [1.99, 11.35, 39.55], [3.98, 11.35, 37.28], [1.99, 9.47, 36.9], [1.99, 11.35, 35.01], [3.99, 9.47, 34.34], [1.99, 9.47, 32.18], [3.99, 11.35, 32.16], [1.99, 11.37, 30.02], [3.99, 9.5, 29.32], [3.99, 11.35, 27.49], [1.99, 9.44, 26.84], [3.99, 1.95, 39.55], [1.99, 3.82, 39.55], [3.98, 3.82, 37.28], [1.99, 1.94, 36.9], [1.99, 3.83, 35.01], [3.99, 1.94, 34.34], [1.99, 1.94, 32.18], [3.99, 3.82, 32.16], [1.99, 3.82, 30.04], [3.99, 2.02, 29.23], [3.99, 3.91, 26.76], [1.99, 2.03, 27.11]], "largest_force_eV_per_A": 0.048}, "run_times": ["structure search with the learned potential PET-MAD and D3 (76 atoms): 164 s on 16 vCPUs (AMD EPYC).", "r²SCAN+rVV10 potentials and edges of a bulk crystal in our DFT code (2 atoms): 5 s on 16 vCPUs (Intel Xeon).", "HSE06 band edges of a bulk crystal in our DFT code (2 atoms): 6 s on 16 vCPUs (AMD EPYC).", "r²SCAN+rVV10 relaxation of a slab in our DFT code, 7 runs (36 to 76 atoms): 44 to 520 s each on 16 vCPUs (AMD EPYC, Intel Xeon).", "r²SCAN+rVV10 single point of a slab in our DFT code, 7 runs (36 to 76 atoms): 29 to 271 s each on 16 vCPUs (AMD EPYC)."]}